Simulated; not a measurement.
{"material": "P6₃/mmc NiSb(10-10) on R-3c LaAlO₃(11-20)", "family": "metals on semiconductors and insulators", "design": {"substrate": "LaAlO3", "film": "NiSb", "fit": 1}, "method": "One abrupt interface between two stoichiometric slabs in vacuum, at 0 K, with the film strained to the substrate. Indices are on the axes of each space group's standard setting. Each crystal was relaxed beforehand in r²SCAN+rVV10 in VASP. The learned potential PET-MAD ranked its faces and endings, and with D3 chose the arrangement, and but for magnetic metals and some other magnets set the film's thinning and inner displacements and each slab's far face, which DFT holds as they are. r²SCAN+rVV10 in our DFT code (PAW, 480 eV, dipole correction) relaxed up to 6 Å on each side of the interface, and the same atoms of each slab alone, for up to three pairs of endings. The values are those of the pair with the highest work of separation less the cost of its two cuts, which is the potential's less what the bare slabs gain in DFT. Band edges are those of the unstrained bulk crystals in HSE06, plus any spin–orbit shift from r²SCAN in VASP, lined up by the atoms' potentials in each slab's middle, and followed to the interface along any field there.", "check_against_measurements": {"summary": "The barriers were compared with published measurements on 249 pairs, whatever face was measured and with a pair's two barriers related by its measured gap, and were 0.45 eV off for electrons and 0.53 for holes (root mean square), with the largest misses on wide gaps. Their differences between two substrates under one metal beat predicting none, though for electrons only narrowly without the gaps of over 5 eV, but those between two metals on one substrate didn't: they were 0.44 eV off against 0.38, though 70% of those measured at 0.2 eV or more had the right sign. The works were compared with those of 62 pairs, mostly from liquid drops on ceramics or glass and then raised by 28% (the median by which the solid metals' calculated surface energies exceed their liquids' measured surface tensions), and were 0.76 J/m² too high on average, most of all on nitrides, SiC and diamond, and their differences were worse than predicting none (1.04 against 0.54 J/m²). The dipole is unchecked. Where two metals' barriers were calculated to differ by 0.65 eV or more, the measured difference was typically a third of that, so a ranking of metals is the calculation's, and may not hold in real contacts. The 25 electron barriers that were calculated at 0.6 eV or less, with 1.5 eV or more for holes, were 0.5 eV too low on average. About a fifth of the library was added after this comparison: most of its magnets, ordered alloys and semimetals, every crystal of over 24 atoms, and those with Pr, Nd or a noble gas. Eleven electron barriers with those metals, seven of them Cr's, were then 0.77 eV off, or 0.43 without Cr on BN, which was 2.2 eV too low. Three more were stopped unfinished.", "properties": {"electron barrier": {"bar": "missed, with an error in a change of substrate of 0.63 eV, against a bar of 0.40 and 1.31 for predicting no change", "least_change_taken_as_resolved": "0.65 eV"}, "hole barrier": {"bar": "missed, with an error in a change of substrate of 0.80 eV, against a bar of 0.40 and 1.71 for predicting no change", "least_change_taken_as_resolved": "0.8 eV"}}, "failed": {"a barrier's change between two metals on one substrate": "an error of 0.44 eV, against a bar of 0.40 and 0.38 for predicting no change", "work of separation": "an error in a change of 1.04 J/m², against a bar of 0.45 and 0.54 for predicting no change"}}, "known_limit": "Against measurements of liquid metals on crystals with a gap, this method's works of separation did worse than predicting no change. They are those of ideal, clean faces, and can be many times the measured ones, above all on diamond, SiC and nitrides.", "warnings": ["Nothing tests how far the two crystals would react in time, or whether this interface could be grown. Other faces, endings or oxygen contents can give very different values."], "caution": "Some of these results are doubtful; see the notes after them.", "substrate": {"formula": "LaAlO3", "space_group": "R-3c", "lattice_lengths_A": [5.35, 5.35, 13.066], "face": "(11-20)", "cells_in_the_ending": 1, "outer_planes_before_relaxing": "O₂, La₂Al₂O at 1.2 Å, O at 1.4 Å, O₄ at 2.6 Å (the cut goes through a plane of O₄, and leaves it partly filled, with O₂)", "on_the_relaxed_bare_face": "each element's outermost atom lies at a depth of 0.0 Å for O, 0.9 Å for La and 1.1 Å for Al", "hse06_gap_eV": 5.24, "r2scan_rvv10_gap_without_spin_orbit_coupling_eV": 4.34, "spin_orbit_coupling_included": true, "bare_ionisation_energy_eV": 7.54, "bare_electron_affinity_eV": 2.3}, "film": {"formula": "NiSb", "space_group": "P6_3/mmc", "lattice_lengths_A": [3.915, 3.915, 5.102], "face": "(10-10)", "cells_in_the_ending": 1, "outer_planes_before_relaxing": "Sb, Ni₂ at 1.1 Å, Sb at 2.3 Å", "on_the_relaxed_bare_face": "each element's outermost atom lies at a depth of 0.0 Å for Sb and 1.2 Å for Ni", "note": "The lattice lengths are the unstrained crystal's, and the bare levels the strained film's.", "bare_work_function_eV": 4.81}, "fit": "2 cells of NiSb(10-10) on 1 of LaAlO₃(11-20), with [0001] along [1-10-1], in 40.4 Å² and 102 atoms; the film is strained by +4.7% and −3.5% in the plane and −0.3% along its normal", "values": {"electron_barrier_eV": 1.95, "hole_barrier_eV": 3.29, "work_of_separation_J_per_m2": 0.7, "shortest_distance_across_A": 2.19, "interface_dipole_eV": 0.56}, "standard_errors": {}, "definitions": {"electron_barrier_eV": "The substrate's conduction edge less the Fermi level.", "hole_barrier_eV": "The Fermi level less the substrate's valence edge.", "work_of_separation_J_per_m2": "The energy to part the interface into two relaxed slabs, with the film still strained.", "shortest_distance_across_A": "The shortest distance between an atom of the substrate and one of the film.", "interface_dipole_eV": "How far joining raises the film's levels against the substrate's, from where a common vacuum level puts them."}, "search": ["the learned potential PET-MAD, with D3's dispersion, relaxed 30 placings of 3 pairs of endings, and has a work of separation of 0.86 J/m² for this one", "LaAlO₃ ends, before relaxing and in one cell of its face, in O₂, La₂Al₂O at 1.2 Å, O at 1.4 Å, O₄ at 2.6 Å (the cut goes through a plane of O₄, and leaves it partly filled, with O₂)", "NiSb ends, before relaxing and in one cell of its face, in Sb, Ni₂ at 1.1 Å, Sb at 2.3 Å"], "other_endings": ["in the same DFT with LaAlO₃ ending in O₂, La₂Al₂O at 1.4 Å, O at 1.6 Å, O₄ at 2.8 Å (the cut goes through a plane of O₄, and leaves it partly filled, with O₂), which ranks 0.10 J/m² behind: electron barrier 1.93 eV, hole barrier 3.32 eV, dipole +0.48 eV and work of separation 0.71 J/m², with a bare ionisation energy of 7.64 eV for LaAlO₃ and Sb–O nearest across (its joined cell's furthest atom, of O, moved 0.55 Å)", "in the same DFT with LaAlO₃ ending in O₂, La₂Al₂O at 1.4 Å, O at 1.6 Å, O₄ at 2.8 Å (the cut goes through a plane of O₄, and leaves it partly filled, with O₂), which ranks 0.13 J/m² behind: electron barrier 2.30 eV, hole barrier 2.94 eV, dipole +0.31 eV and work of separation 0.73 J/m², with a bare ionisation energy of 7.44 eV for LaAlO₃ and Sb–O nearest across (its joined cell's furthest atom, of O, moved 0.34 Å)"], "bonding": "shortest distance across 2.19 Å (Sb–O, the film's atom first); contacts within 1.17 times their covalent radii and 0.7 Å of both atoms' shortest: Sb–O 2.5 per nm² at 2.19 Å, Sb–Al 2.5 per nm² at 3.02 Å", "structure": {"cell_A": [[5.339, 0.0, 0.0], [-0.02, 7.558, 0.0], [0.0, 0.0, 46.08]], "symbols": "O O O La La Al Al O O O O O O La La Al Al O O O O O O La La Al Al O O O O O O La La Al Al O O O O O O La La Al Al O O O O O O La La Al Al O O O O O O La La Al Al O O O Sb Ni Ni Sb Sb Ni Ni Sb Sb Ni Ni Sb Sb Ni Ni Sb Sb Ni Ni Sb Sb Ni Ni Sb Sb Ni Ni Sb Sb Ni Ni Sb", "substrate_atoms": 70, "positions_from_the_learned_potential_A": [[1.66, 3.76, 6.98], [3.66, 0.02, 6.99], [-0.01, 5.67, 7.89], [2.65, 5.67, 7.91], [2.66, 1.89, 7.95], [5.11, 7.54, 8.08], [0.2, 3.8, 8.07], [-0.01, 1.89, 8.01], [3.89, 3.82, 9.09], [1.41, 7.51, 9.09], [4.13, 7.5, 9.58], [1.18, 3.83, 9.58], [2.67, 1.89, 10.57], [-0.0, 1.89, 10.68], [-0.01, 5.67, 10.7], [2.66, 3.77, 10.67], [2.67, 0.01, 10.67], [2.65, 5.67, 10.76], [1.22, 0.08, 11.89], [4.11, 3.7, 11.89], [1.46, 3.69, 12.15], [3.87, 0.09, 12.15], [5.32, 5.67, 13.2], [2.65, 5.67, 13.35], [2.66, 1.89, 13.35], [5.32, 7.56, 13.35], [5.33, 3.78, 13.35], [5.33, 1.89, 13.5], [3.92, 3.89, 14.61], [1.39, 7.45, 14.61], [4.06, 7.45, 14.76], [1.25, 3.89, 14.76], [2.66, 1.89, 15.87], [5.33, 1.89, 16.02], [5.32, 5.67, 16.02], [2.66, 3.78, 16.02], [2.65, 7.56, 16.02], [2.65, 5.67, 16.17], [1.26, 0.11, 17.29], [4.07, 3.67, 17.29], [1.4, 3.67, 17.44], [3.93, 0.11, 17.44], [5.32, 5.67, 18.55], [2.65, 5.67, 18.7], [2.66, 1.89, 18.7], [5.32, 7.56, 18.7], [5.33, 3.78, 18.7], [5.33, 1.89, 18.85], [3.88, 3.87, 19.91], [1.44, 7.47, 19.9], [4.1, 7.48, 20.18], [1.22, 3.85, 20.17], [2.67, 1.89, 21.3], [5.33, 1.91, 21.34], [5.32, 5.66, 21.35], [2.68, 3.78, 21.38], [2.63, 7.55, 21.39], [2.65, 5.66, 21.5], [1.16, 0.05, 22.46], [4.17, 3.73, 22.48], [1.47, 3.73, 22.98], [3.8, 0.04, 22.99], [5.28, 5.7, 23.95], [2.66, 5.61, 24.14], [2.68, 1.96, 24.2], [0.09, 0.02, 23.87], [5.2, 3.77, 24.0], [5.27, 1.86, 24.07], [3.71, 3.81, 25.04], [1.47, 7.54, 25.09], [3.6, 1.9, 39.1], [2.32, 3.79, 37.89], [4.88, 3.79, 37.89], [0.92, 5.68, 36.96], [3.6, 3.8, 35.72], [2.24, 5.69, 34.64], [4.94, 5.69, 34.65], [0.93, 3.8, 33.51], [3.6, 1.91, 32.42], [2.28, 3.8, 31.27], [4.91, 3.8, 31.28], [0.91, 5.68, 30.2], [3.61, 3.79, 28.97], [2.25, 1.92, 28.01], [4.97, 1.93, 27.96], [0.98, 3.8, 26.8], [3.59, 5.68, 39.1], [2.33, 0.02, 37.89], [4.89, 0.01, 37.89], [0.93, 1.9, 36.96], [3.61, 0.02, 35.72], [2.25, 1.91, 34.64], [4.95, 1.91, 34.65], [0.94, 0.02, 33.51], [3.59, 5.69, 32.42], [2.28, 0.02, 31.29], [4.94, 0.02, 31.3], [0.93, 1.91, 30.2], [3.61, 0.02, 29.02], [2.24, 5.67, 28.02], [4.96, 5.66, 27.96], [0.96, 0.01, 27.06]], "relaxed_positions_A": [[1.66, 3.76, 6.98], [3.66, 0.02, 6.99], [-0.01, 5.67, 7.89], [2.65, 5.67, 7.91], [2.66, 1.89, 7.95], [5.11, 7.54, 8.08], [0.2, 3.8, 8.07], [-0.01, 1.89, 8.01], [3.89, 3.82, 9.09], [1.41, 7.51, 9.09], [4.13, 7.5, 9.58], [1.18, 3.83, 9.58], [2.67, 1.89, 10.57], [-0.0, 1.89, 10.68], [-0.01, 5.67, 10.7], [2.66, 3.77, 10.67], [2.67, 0.01, 10.67], [2.65, 5.67, 10.76], [1.22, 0.08, 11.89], [4.11, 3.7, 11.89], [1.46, 3.69, 12.15], [3.87, 0.09, 12.15], [5.32, 5.67, 13.2], [2.65, 5.67, 13.35], [2.66, 1.89, 13.35], [5.32, 7.56, 13.35], [5.33, 3.78, 13.35], [5.33, 1.89, 13.5], [3.92, 3.89, 14.61], [1.39, 7.45, 14.61], [4.06, 7.45, 14.76], [1.25, 3.89, 14.76], [2.66, 1.89, 15.87], [5.33, 1.89, 16.02], [5.32, 5.67, 16.02], [2.66, 3.78, 16.02], [2.65, 7.56, 16.02], [2.65, 5.67, 16.17], [1.26, 0.11, 17.29], [4.07, 3.67, 17.29], [1.4, 3.67, 17.44], [3.93, 0.11, 17.44], [5.32, 5.67, 18.55], [2.65, 5.67, 18.7], [2.66, 1.89, 18.7], [5.32, 7.56, 18.7], [5.33, 3.78, 18.7], [5.33, 1.89, 18.85], [3.87, 3.87, 19.9], [1.45, 7.47, 19.9], [4.11, 7.48, 20.18], [1.21, 3.86, 20.18], [2.68, 1.89, 21.3], [5.35, 1.9, 21.36], [5.33, 5.66, 21.37], [2.68, 3.79, 21.39], [2.65, 7.55, 21.4], [2.66, 5.67, 21.51], [1.19, 0.05, 22.49], [4.18, 3.73, 22.47], [1.5, 3.73, 23.0], [3.84, 0.04, 23.0], [5.32, 5.68, 23.95], [2.67, 5.64, 24.17], [2.69, 1.93, 24.22], [0.13, 0.01, 23.92], [5.2, 3.76, 23.98], [5.33, 1.88, 24.06], [3.73, 3.8, 25.06], [1.5, 7.54, 25.16], [3.05, 1.9, 39.22], [1.76, 3.79, 38.01], [4.32, 3.79, 38.01], [0.37, 5.68, 37.08], [3.04, 3.79, 35.84], [1.69, 5.68, 34.76], [4.38, 5.68, 34.76], [0.37, 3.79, 33.62], [3.05, 1.9, 32.54], [1.71, 3.79, 31.38], [4.36, 3.79, 31.38], [0.35, 5.69, 30.28], [2.95, 3.79, 29.04], [1.67, 1.8, 28.11], [4.45, 2.02, 28.06], [0.61, 3.79, 26.91], [3.04, 5.68, 39.22], [1.77, 0.01, 38.01], [4.33, 0.01, 38.01], [0.38, 1.9, 37.08], [3.05, 0.01, 35.84], [1.7, 1.9, 34.76], [4.39, 1.9, 34.76], [0.38, 0.01, 33.62], [3.04, 5.68, 32.54], [1.73, 0.02, 31.35], [4.38, 0.02, 31.42], [0.36, 1.9, 30.28], [3.14, 0.01, 29.09], [1.66, 5.78, 28.12], [4.45, 5.57, 28.07], [0.2, 0.01, 26.91]], "largest_force_eV_per_A": 0.066}, "notes_on_the_results": {"warnings": ["LaAlO₃'s bare levels, and so the dipole, are those of its partly filled plane, and may be far from a real surface's. So may the line-up, where the crystals hardly bond."]}, "run_times": ["structure search with the learned potential PET-MAD and D3 (102 atoms): 338 s on 16 vCPUs (AMD EPYC).", "r²SCAN+rVV10 potentials and edges of a bulk crystal in our DFT code (10 atoms): 9 s on 16 vCPUs (Intel Xeon).", "HSE06 band edges of a bulk crystal in our DFT code (10 atoms): 6 s on 16 vCPUs (AMD EPYC).", "r²SCAN+rVV10 relaxation of a slab in our DFT code, 7 runs (32 to 102 atoms): 37 to 813 s each on 16 vCPUs (AMD EPYC, Intel Xeon).", "r²SCAN+rVV10 single point of a slab in our DFT code, 7 runs (32 to 102 atoms): 37 to 505 s each on 16 vCPUs (AMD EPYC, Intel Xeon)."]}